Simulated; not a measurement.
{"material": "P6/mmm BaAg₅(0001) on P-3m1 SnS₂(0001)", "family": "metals on semiconductors and insulators", "design": {"substrate": "SnS2", "film": "BaAg5", "fit": 1}, "method": "One abrupt interface between two stoichiometric slabs in vacuum, at 0 K, with the film strained to the substrate. Indices are on the axes of each space group's standard setting. Each crystal was relaxed beforehand in r²SCAN+rVV10 in VASP. The learned potential PET-MAD ranked its faces and endings, and with D3 chose the arrangement, and but for magnetic metals and some other magnets set the film's thinning and inner displacements and each slab's far face, which DFT holds as they are. r²SCAN+rVV10 in our DFT code (PAW, 480 eV, dipole correction) relaxed up to 6 Å on each side of the interface, and the same atoms of each slab alone, for up to three pairs of endings. The values are those of the pair with the highest work of separation less the cost of its two cuts, which is the potential's less what the bare slabs gain in DFT. Band edges are those of the unstrained bulk crystals in HSE06, plus any spin–orbit shift from r²SCAN in VASP, lined up by the atoms' potentials in each slab's middle, and followed to the interface along any field there.", "check_against_measurements": {"summary": "The barriers were compared with published measurements on 249 pairs, whatever face was measured and with a pair's two barriers related by its measured gap, and were 0.45 eV off for electrons and 0.53 for holes (root mean square), with the largest misses on wide gaps. Their differences between two substrates under one metal beat predicting none, though for electrons only narrowly without the gaps of over 5 eV, but those between two metals on one substrate didn't: they were 0.44 eV off against 0.38, though 70% of those measured at 0.2 eV or more had the right sign. The works were compared with those of 62 pairs, mostly from liquid drops on ceramics or glass and then raised by 28% (the median by which the solid metals' calculated surface energies exceed their liquids' measured surface tensions), and were 0.76 J/m² too high on average, most of all on nitrides, SiC and diamond, and their differences were worse than predicting none (1.04 against 0.54 J/m²). The dipole is unchecked. Where two metals' barriers were calculated to differ by 0.65 eV or more, the measured difference was typically a third of that, so a ranking of metals is the calculation's, and may not hold in real contacts. The 25 electron barriers that were calculated at 0.6 eV or less, with 1.5 eV or more for holes, were 0.5 eV too low on average. About a fifth of the library was added after this comparison: most of its magnets, ordered alloys and semimetals, every crystal of over 24 atoms, and those with Pr, Nd or a noble gas. Eleven electron barriers with those metals, seven of them Cr's, were then 0.77 eV off, or 0.43 without Cr on BN, which was 2.2 eV too low. Three more were stopped unfinished.", "properties": {"electron barrier": {"bar": "missed, with an error in a change of substrate of 0.63 eV, against a bar of 0.40 and 1.31 for predicting no change", "least_change_taken_as_resolved": "0.65 eV"}, "hole barrier": {"bar": "missed, with an error in a change of substrate of 0.80 eV, against a bar of 0.40 and 1.71 for predicting no change", "least_change_taken_as_resolved": "0.8 eV"}}, "failed": {"a barrier's change between two metals on one substrate": "an error of 0.44 eV, against a bar of 0.40 and 0.38 for predicting no change", "work of separation": "an error in a change of 1.04 J/m², against a bar of 0.45 and 0.54 for predicting no change"}}, "known_limit": "Against measurements of liquid metals on crystals with a gap, this method's works of separation did worse than predicting no change. They are those of ideal, clean faces, and can be many times the measured ones, above all on diamond, SiC and nitrides.", "warnings": ["Nothing tests how far the two crystals would react in time, or whether this interface could be grown. Other faces, endings or oxygen contents can give very different values."], "caution": "Some of these results are doubtful; see the notes after them.", "substrate": {"formula": "SnS2", "space_group": "P-3m1", "lattice_lengths_A": [3.664, 3.664, 5.928], "face": "(0001)", "cells_in_the_ending": 1, "outer_planes_before_relaxing": "S, Sn at 1.5 Å, S at 2.9 Å", "on_the_relaxed_bare_face": "each element's outermost atom lies at a depth of 0.0 Å for S and 1.5 Å for Sn", "hse06_gap_eV": 2.28, "r2scan_rvv10_gap_without_spin_orbit_coupling_eV": 1.69, "spin_orbit_coupling_included": true, "bare_ionisation_energy_eV": 7.31, "bare_electron_affinity_eV": 5.03}, "film": {"formula": "BaAg5", "space_group": "P6/mmm", "lattice_lengths_A": [5.825, 5.825, 4.541], "face": "(0001)", "cells_in_the_ending": 1, "outer_planes_before_relaxing": "BaAg₂, Ag₃ at 2.3 Å", "on_the_relaxed_bare_face": "each element's outermost atom lies at a depth of 0.0 Å for Ba and 1.7 Å for Ag", "note": "The lattice lengths are the unstrained crystal's, and the bare levels the strained film's.", "bare_work_function_eV": 2.18}, "fit": "3 cells of BaAg₅(0001) on 7 of SnS₂(0001), with [01-10] along [5-4-10], in 81.4 Å² and 138 atoms; the film is strained by −3.9% and −3.9% in the plane and +3.8% along its normal", "values": {"electron_barrier_eV": 0.25, "hole_barrier_eV": 2.04, "work_of_separation_J_per_m2": 1.04, "shortest_distance_across_A": 2.52, "interface_dipole_eV": -3.1}, "standard_errors": {"electron_barrier_eV": 0.2, "hole_barrier_eV": 0.2, "interface_dipole_eV": 0.2}, "definitions": {"electron_barrier_eV": "The substrate's conduction edge less the Fermi level.", "hole_barrier_eV": "The Fermi level less the substrate's valence edge.", "work_of_separation_J_per_m2": "The energy to part the interface into two relaxed slabs, with the film still strained.", "shortest_distance_across_A": "The shortest distance between an atom of the substrate and one of the film.", "interface_dipole_eV": "How far joining raises the film's levels against the substrate's, from where a common vacuum level puts them.", "standard_errors": "Rough allowances for tied endings, a field in a slab, charge in r²SCAN's bands or a semimetal's gap on the k-mesh. They aren't statistical, and leave out the method's own error."}, "search": ["the learned potential PET-MAD, with D3's dispersion, relaxed 32 placings of 2 pairs of endings, and has a work of separation of 1.14 J/m² for this one", "SnS₂ ends, before relaxing and in one cell of its face, in S, Sn at 1.5 Å, S at 2.9 Å", "BaAg₅ ends, before relaxing and in one cell of its face, in BaAg₂, Ag₃ at 2.3 Å"], "other_endings": ["in the same DFT with BaAg₅ ending in Ag₃, BaAg₂ at 2.3 Å, which ranks 0.18 J/m² behind: electron barrier 0.24 eV, hole barrier 2.04 eV, dipole −1.05 eV and work of separation 0.87 J/m², with a bare work function of 4.22 eV for BaAg₅ and Ag–S nearest across (its joined cell's furthest atom, of S, moved 0.28 Å; less sure, for charge in r²SCAN's own bands)"], "bonding": "shortest distance across 2.52 Å (Ag–S, the film's atom first); contacts within 1.17 times their covalent radii and 0.7 Å of both atoms' shortest: Ag–S 7.4 per nm² at 2.52–2.68 Å, Ba–S 8.6 per nm² at 2.94–3.14 Å, Ba–Sn 1.2 per nm² at 3.55 Å", "structure": {"cell_A": [[-1.832, 9.519, 0.0], [-7.328, -6.346, 0.0], [0.0, 0.0, 48.0]], "symbols": "S Sn S S Sn S S Sn S S Sn S S Sn S S Sn S S Sn S S Sn S S Sn S S Sn S S Sn S S Sn S S Sn S S Sn S S Sn S S Sn S S Sn S S Sn S S Sn S S Sn S S Sn S S Sn S S Sn S S Sn S S Sn S S Sn S S Sn S S Sn S Ag Ag Ag Ba Ag Ag Ag Ag Ag Ba Ag Ag Ag Ag Ag Ba Ag Ag Ag Ag Ag Ba Ag Ag Ag Ag Ag Ba Ag Ag Ag Ag Ag Ba Ag Ag Ag Ag Ag Ba Ag Ag Ag Ag Ag Ba Ag Ag Ag Ag Ag Ba Ag Ag", "substrate_atoms": 84, "positions_from_the_learned_potential_A": [[-3.66, -2.11, 6.53], [-5.49, -3.17, 7.99], [-5.5, -1.05, 9.45], [-3.66, -2.12, 12.45], [-5.5, -3.17, 13.92], [-5.5, -1.06, 15.38], [-3.66, -2.12, 18.38], [-5.5, -3.17, 19.84], [-5.5, -1.06, 21.31], [-3.65, -2.15, 24.19], [-5.5, -3.18, 25.59], [-5.5, -1.06, 27.01], [-5.49, 1.06, 6.53], [-7.33, 0.0, 7.99], [-7.33, 2.12, 9.45], [-5.5, 1.06, 12.45], [-7.33, 0.0, 13.92], [-7.33, 2.12, 15.38], [-5.5, 1.06, 18.38], [-7.33, 0.0, 19.84], [-7.33, 2.12, 21.31], [-5.5, 1.08, 24.19], [-7.34, -0.0, 25.6], [-6.99, 1.86, 27.43], [-1.83, 1.06, 6.53], [-3.66, 0.0, 7.99], [-3.66, 2.12, 9.45], [-1.83, 1.06, 12.45], [-3.66, 0.0, 13.92], [-3.66, 2.12, 15.38], [-1.83, 1.06, 18.38], [-3.66, 0.0, 19.84], [-3.66, 2.12, 21.31], [-1.85, 1.09, 24.23], [-3.66, -0.01, 25.58], [-3.57, 2.07, 27.28], [-3.66, 4.23, 6.53], [-5.49, 3.18, 7.99], [-5.5, 5.29, 9.45], [-3.66, 4.23, 12.45], [-5.5, 3.17, 13.92], [-5.5, 5.29, 15.38], [-3.66, 4.23, 18.38], [-5.5, 3.17, 19.84], [-5.5, 5.29, 21.31], [-3.66, 4.22, 24.31], [-5.51, 3.14, 25.7], [-5.57, 5.21, 27.28], [-7.33, 4.23, 6.53], [-7.33, -6.34, 7.99], [-7.33, -4.23, 9.45], [-7.33, 4.23, 12.45], [0.0, 0.0, 13.92], [-7.33, -4.23, 15.38], [-7.33, 4.23, 18.38], [0.0, 0.0, 19.84], [-7.33, -4.23, 21.31], [-7.3, 4.21, 24.23], [-0.01, -0.0, 25.73], [-7.28, -3.82, 27.44], [-7.33, -2.11, 6.53], [-1.83, 3.18, 7.99], [-1.83, 5.29, 9.45], [-7.33, -2.12, 12.45], [-1.83, 3.17, 13.92], [-1.83, 5.29, 15.38], [-7.33, -2.12, 18.38], [-1.83, 3.17, 19.84], [-1.83, 5.29, 21.31], [-7.36, -2.13, 24.2], [-1.81, 3.17, 25.71], [-1.86, 5.38, 27.29], [-1.83, 7.41, 6.53], [-3.66, 6.35, 7.99], [-1.83, -1.05, 9.45], [-1.83, 7.4, 12.45], [-3.66, 6.35, 13.92], [-1.83, -1.06, 15.38], [-1.83, 7.4, 18.38], [-3.66, 6.35, 19.84], [-1.83, -1.06, 21.31], [-1.86, 7.36, 24.24], [-3.69, 6.36, 25.71], [-2.24, -1.24, 27.43], [-2.79, -0.57, 41.47], [-6.45, -3.74, 41.47], [-5.54, 6.31, 41.47], [-5.53, -1.1, 39.3], [-4.31, 7.37, 39.12], [-6.75, 5.25, 39.12], [-2.78, -0.57, 36.8], [-6.45, -3.74, 36.8], [-5.53, 6.31, 36.8], [-5.53, -1.1, 34.49], [-4.31, 7.37, 34.45], [-6.75, 5.25, 34.45], [-2.76, -0.55, 32.11], [-6.45, -3.77, 32.11], [-5.52, 6.29, 32.1], [-5.54, -1.11, 29.97], [-2.48, -2.11, 29.81], [-6.75, 5.23, 29.77], [-6.46, 3.66, 41.47], [-2.79, 6.84, 41.47], [-7.37, 1.02, 41.47], [-1.87, 9.48, 39.3], [-6.14, 2.08, 39.12], [-1.26, 6.31, 39.12], [-6.45, 3.66, 36.8], [-2.78, 6.84, 36.8], [-7.37, 1.02, 36.8], [-1.87, 9.48, 34.47], [-6.15, 2.08, 34.45], [-1.26, 6.3, 34.45], [-6.46, 3.66, 32.08], [-2.79, 6.85, 32.09], [-7.4, 1.03, 32.11], [-1.86, 9.49, 29.14], [-6.15, 2.06, 29.81], [-1.28, 6.33, 29.77], [-0.96, 4.72, 41.47], [-4.62, 1.55, 41.47], [-1.87, 2.08, 41.47], [-3.7, 4.19, 39.3], [-0.64, 3.14, 39.12], [-3.09, 1.02, 39.12], [-0.95, 4.72, 36.8], [-4.62, 1.55, 36.8], [-1.87, 2.07, 36.8], [-3.7, 4.19, 34.48], [-0.65, 3.13, 34.45], [-3.09, 1.03, 34.45], [-0.98, 4.71, 32.11], [-4.61, 1.57, 32.11], [-1.86, 2.07, 32.08], [-3.7, 4.2, 29.55], [-0.63, 3.13, 29.82], [-3.09, 1.02, 29.77]], "relaxed_positions_A": [[-3.66, -2.11, 6.53], [-5.49, -3.17, 7.99], [-5.5, -1.05, 9.45], [-3.66, -2.12, 12.45], [-5.5, -3.17, 13.92], [-5.5, -1.06, 15.38], [-3.66, -2.12, 18.38], [-5.5, -3.17, 19.84], [-5.5, -1.06, 21.31], [-3.66, -2.15, 24.25], [-5.5, -3.2, 25.65], [-5.49, -1.06, 27.05], [-5.49, 1.06, 6.53], [-7.33, 0.0, 7.99], [-7.33, 2.12, 9.45], [-5.5, 1.06, 12.45], [-7.33, 0.0, 13.92], [-7.33, 2.12, 15.38], [-5.5, 1.06, 18.38], [-7.33, 0.0, 19.84], [-7.33, 2.12, 21.31], [-5.49, 1.05, 24.24], [-7.34, -0.01, 25.65], [-7.05, 1.86, 27.44], [-1.83, 1.06, 6.53], [-3.66, 0.0, 7.99], [-3.66, 2.12, 9.45], [-1.83, 1.06, 12.45], [-3.66, 0.0, 13.92], [-3.66, 2.12, 15.38], [-1.83, 1.06, 18.38], [-3.66, 0.0, 19.84], [-3.66, 2.12, 21.31], [-1.86, 1.1, 24.24], [-3.65, -0.01, 25.64], [-3.59, 2.05, 27.37], [-3.66, 4.23, 6.53], [-5.49, 3.18, 7.99], [-5.5, 5.29, 9.45], [-3.66, 4.23, 12.45], [-5.5, 3.17, 13.92], [-5.5, 5.29, 15.38], [-3.66, 4.23, 18.38], [-5.5, 3.17, 19.84], [-5.5, 5.29, 21.31], [-3.66, 4.22, 24.34], [-5.49, 3.13, 25.77], [-5.57, 5.21, 27.33], [-7.33, 4.23, 6.53], [-7.33, -6.34, 7.99], [-7.33, -4.23, 9.45], [-7.33, 4.23, 12.45], [0.0, 0.0, 13.92], [-7.33, -4.23, 15.38], [-7.33, 4.23, 18.38], [0.0, 0.0, 19.84], [-7.33, -4.23, 21.31], [-7.28, 4.2, 24.26], [-0.01, -0.01, 25.68], [-7.24, -3.86, 27.51], [-7.33, -2.11, 6.53], [-1.83, 3.18, 7.99], [-1.83, 5.29, 9.45], [-7.33, -2.12, 12.45], [-1.83, 3.17, 13.92], [-1.83, 5.29, 15.38], [-7.33, -2.12, 18.38], [-1.83, 3.17, 19.84], [-1.83, 5.29, 21.31], [-7.35, -2.12, 24.25], [-1.81, 3.17, 25.79], [-1.85, 5.39, 27.36], [-1.83, 7.41, 6.53], [-3.66, 6.35, 7.99], [-1.83, -1.05, 9.45], [-1.83, 7.4, 12.45], [-3.66, 6.35, 13.92], [-1.83, -1.06, 15.38], [-1.83, 7.4, 18.38], [-3.66, 6.35, 19.84], [-1.83, -1.06, 21.31], [-1.86, 7.35, 24.26], [-3.69, 6.34, 25.77], [-2.2, -1.21, 27.46], [-2.79, -0.56, 41.53], [-6.45, -3.73, 41.53], [-5.54, 6.32, 41.53], [-5.53, -1.09, 39.35], [-4.3, 7.38, 39.18], [-6.75, 5.26, 39.18], [-2.78, -0.56, 36.86], [-6.45, -3.73, 36.86], [-5.53, 6.31, 36.86], [-5.54, -1.09, 34.54], [-4.32, 7.38, 34.48], [-6.73, 5.25, 34.48], [-2.78, -0.54, 32.12], [-6.44, -3.77, 32.13], [-5.52, 6.3, 32.12], [-5.56, -1.1, 29.99], [-2.51, -2.12, 29.8], [-6.73, 5.24, 29.75], [-6.45, 3.67, 41.53], [-2.79, 6.85, 41.53], [-7.37, 1.03, 41.53], [-1.86, 9.49, 39.35], [-6.14, 2.09, 39.18], [-1.26, 6.32, 39.18], [-6.45, 3.67, 36.86], [-2.78, 6.84, 36.86], [-7.36, 1.02, 36.86], [-1.87, 9.49, 34.46], [-6.16, 2.09, 34.48], [-1.26, 6.31, 34.48], [-6.46, 3.66, 32.09], [-2.79, 6.86, 32.09], [-7.4, 1.03, 32.13], [-1.86, 9.49, 29.23], [-6.15, 2.07, 29.8], [-1.27, 6.32, 29.77], [-0.96, 4.73, 41.53], [-4.62, 1.56, 41.53], [-1.87, 2.08, 41.53], [-3.7, 4.2, 39.35], [-0.64, 3.15, 39.18], [-3.09, 1.03, 39.18], [-0.95, 4.73, 36.86], [-4.61, 1.56, 36.86], [-1.87, 2.08, 36.86], [-3.7, 4.2, 34.47], [-0.66, 3.14, 34.48], [-3.08, 1.02, 34.48], [-0.98, 4.72, 32.13], [-4.62, 1.58, 32.13], [-1.86, 2.07, 32.1], [-3.7, 4.21, 29.61], [-0.67, 3.14, 29.82], [-3.08, 1.03, 29.76]], "largest_force_eV_per_A": 0.023}, "notes_on_the_results": {"warnings": ["The Fermi level has reached r²SCAN's own conduction band, whose carriers hold it back, so the barriers are less sure. The edges are read just behind the relaxed atoms.", "Alone, the slab of BaAg₅ has rearranged, moving an atom of Ba by 1.6 Å. Its bare levels are that slab's, and the work is measured against it."]}, "run_times": ["structure search with the learned potential PET-MAD and D3 (138 atoms): 248 s on 16 vCPUs (AMD EPYC).", "r²SCAN+rVV10 potentials and edges of a bulk crystal in our DFT code (3 atoms): 4 s on 16 vCPUs (AMD EPYC).", "HSE06 band edges of a bulk crystal in our DFT code (3 atoms): 7 s on 16 vCPUs (Intel Xeon).", "r²SCAN+rVV10 relaxation of a slab in our DFT code, 5 runs (54 to 138 atoms): 20 to 372 s each on 16 vCPUs (AMD EPYC, Intel Xeon).", "r²SCAN+rVV10 single point of a slab in our DFT code, 5 runs (54 to 138 atoms): 52 to 304 s each on 16 vCPUs (AMD EPYC, Intel Xeon)."]}